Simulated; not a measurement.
{"material": "Pnma Ir₃Si₄(100) on P6₃mc InN(10-10)", "family": "metals on semiconductors and insulators", "design": {"substrate": "InN", "film": "Ir3Si4", "fit": 1}, "method": "One abrupt interface between two stoichiometric slabs in vacuum, at 0 K, with the film strained to the substrate. Indices are on the axes of each space group's standard setting. Each crystal was relaxed beforehand in r²SCAN+rVV10 in VASP. The learned potential PET-MAD ranked its faces and endings, and with D3 chose the arrangement, and but for magnetic metals and some other magnets set the film's thinning and inner displacements and each slab's far face, which DFT holds as they are. r²SCAN+rVV10 in our DFT code (PAW, 480 eV, dipole correction) relaxed up to 6 Å on each side of the interface, and the same atoms of each slab alone, for up to three pairs of endings. The values are those of the pair with the highest work of separation less the cost of its two cuts, which is the potential's less what the bare slabs gain in DFT. Band edges are those of the unstrained bulk crystals in HSE06, plus any spin–orbit shift from r²SCAN in VASP, lined up by the atoms' potentials in each slab's middle, and followed to the interface along any field there.", "check_against_measurements": {"summary": "The barriers were compared with published measurements on 249 pairs, whatever face was measured and with a pair's two barriers related by its measured gap, and were 0.45 eV off for electrons and 0.53 for holes (root mean square), with the largest misses on wide gaps. Their differences between two substrates under one metal beat predicting none, though for electrons only narrowly without the gaps of over 5 eV, but those between two metals on one substrate didn't: they were 0.44 eV off against 0.38, though 70% of those measured at 0.2 eV or more had the right sign. The works were compared with those of 62 pairs, mostly from liquid drops on ceramics or glass and then raised by 28% (the median by which the solid metals' calculated surface energies exceed their liquids' measured surface tensions), and were 0.76 J/m² too high on average, most of all on nitrides, SiC and diamond, and their differences were worse than predicting none (1.04 against 0.54 J/m²). The dipole is unchecked. Where two metals' barriers were calculated to differ by 0.65 eV or more, the measured difference was typically a third of that, so a ranking of metals is the calculation's, and may not hold in real contacts. The 25 electron barriers that were calculated at 0.6 eV or less, with 1.5 eV or more for holes, were 0.5 eV too low on average. About a fifth of the library was added after this comparison: most of its magnets, ordered alloys and semimetals, every crystal of over 24 atoms, and those with Pr, Nd or a noble gas. Eleven electron barriers with those metals, seven of them Cr's, were then 0.77 eV off, or 0.43 without Cr on BN, which was 2.2 eV too low. Three more were stopped unfinished.", "properties": {"electron barrier": {"bar": "missed, with an error in a change of substrate of 0.63 eV, against a bar of 0.40 and 1.31 for predicting no change", "least_change_taken_as_resolved": "0.65 eV"}, "hole barrier": {"bar": "missed, with an error in a change of substrate of 0.80 eV, against a bar of 0.40 and 1.71 for predicting no change", "least_change_taken_as_resolved": "0.8 eV"}}, "failed": {"a barrier's change between two metals on one substrate": "an error of 0.44 eV, against a bar of 0.40 and 0.38 for predicting no change", "work of separation": "an error in a change of 1.04 J/m², against a bar of 0.45 and 0.54 for predicting no change"}}, "known_limit": "Against measurements of liquid metals on crystals with a gap, this method's works of separation did worse than predicting no change. They are those of ideal, clean faces, and can be many times the measured ones, above all on diamond, SiC and nitrides.", "warnings": ["Only those faces of Ir₃Si₄ that have small cells were tried, so it may have one of lower energy.", "Nothing tests how far the two crystals would react in time, or whether this interface could be grown. Other faces, endings or oxygen contents can give very different values."], "caution": "Some of these results are doubtful; see the notes after them.", "substrate": {"formula": "InN", "space_group": "P6_3mc", "lattice_lengths_A": [3.54, 3.54, 5.723], "face": "(10-10)", "cells_in_the_ending": 1, "outer_planes_before_relaxing": "InN, InN at 1.0 Å", "on_the_relaxed_bare_face": "each element's outermost atom lies at a depth of 0.0 Å for N and 0.3 Å for In", "hse06_gap_eV": 0.68, "r2scan_rvv10_gap_without_spin_orbit_coupling_eV": 0.04, "spin_orbit_coupling_included": true, "bare_ionisation_energy_eV": 5.89, "bare_electron_affinity_eV": 5.21}, "film": {"formula": "Ir3Si4", "space_group": "Pnma", "lattice_lengths_A": [18.859, 3.691, 5.79], "face": "(100)", "cells_in_the_ending": 1, "outer_planes_before_relaxing": "Si, Ir at 0.3 Å, Ir at 1.5 Å, Si at 1.9 Å", "on_the_relaxed_bare_face": "each element's outermost atom lies at a depth of 0.0 Å for Si and 0.4 Å for Ir", "note": "The lattice lengths are the unstrained crystal's, and the bare levels the strained film's.", "bare_work_function_eV": 4.77}, "fit": "1 cell of Ir₃Si₄(100) on 1 of InN(10-10), with [010] along [1-210], in 20.3 Å² and 60 atoms; the film is strained by −1.2% and −4.1% in the plane and +1.6% along its normal", "values": {"electron_barrier_eV": -0.78, "hole_barrier_eV": 1.46, "work_of_separation_J_per_m2": 3.56, "shortest_distance_across_A": 1.74, "interface_dipole_eV": 0.34}, "standard_errors": {"work_of_separation_J_per_m2": 0.09, "electron_barrier_eV": 0.79, "hole_barrier_eV": 0.79, "interface_dipole_eV": 0.8, "shortest_distance_across_A": 0.01}, "definitions": {"electron_barrier_eV": "The substrate's conduction edge less the Fermi level.", "hole_barrier_eV": "The Fermi level less the substrate's valence edge.", "work_of_separation_J_per_m2": "The energy to part the interface into two relaxed slabs, with the film still strained.", "shortest_distance_across_A": "The shortest distance between an atom of the substrate and one of the film.", "interface_dipole_eV": "How far joining raises the film's levels against the substrate's, from where a common vacuum level puts them.", "standard_errors": "Rough allowances for tied endings, a field in a slab, charge in r²SCAN's bands or a semimetal's gap on the k-mesh. They aren't statistical, and leave out the method's own error."}, "search": ["the learned potential PET-MAD, with D3's dispersion, relaxed 48 placings of 3 pairs of endings, and has a work of separation of 3.52 J/m² for this one", "InN ends, before relaxing and in one cell of its face, in InN, InN at 1.0 Å", "Ir₃Si₄ ends, before relaxing and in one cell of its face, in Si, Ir at 0.3 Å, Ir at 1.5 Å, Si at 1.9 Å"], "other_endings": ["in the same DFT with Ir₃Si₄ ending in Si, Si at 1.0 Å, Ir₂ at 1.6 Å, Si at 2.6 Å, which ranks 0.18 J/m² behind: electron barrier −1.10 eV, hole barrier 1.78 eV, dipole +0.70 eV and work of separation 3.38 J/m², with a bare work function of 4.81 eV for Ir₃Si₄ and Si–N nearest across (its joined cell's furthest atom, of Si, moved 0.26 Å; less sure, for charge in r²SCAN's own bands and a negative barrier)", "in the same DFT with Ir₃Si₄ ending in Si, Ir₂ at 1.0 Å, Si at 1.6 Å, Si at 2.6 Å, which ranks 0.24 J/m² behind: electron barrier −0.61 eV, hole barrier 1.30 eV, dipole +0.20 eV and work of separation 3.53 J/m², with a bare work function of 4.79 eV for Ir₃Si₄ and Si–N nearest across (its joined cell's furthest atom, of In, moved 0.20 Å; less sure, for charge in r²SCAN's own bands and a negative barrier)", "another pair of endings ties with the first, in this ranking or in the potential's alone, so its values could have come first"], "bonding": "shortest distance across 1.74 Å (Si–N, the film's atom first); contacts within 1.17 times their covalent radii and 0.7 Å of both atoms' shortest: Si–N 4.9 per nm² at 1.74 Å, Ir–In 14.8 per nm² at 2.92–2.95 Å", "structure": {"cell_A": [[3.54, 0.0, 0.0], [0.0, 5.723, 0.0], [0.0, 0.0, 56.0]], "symbols": "In N In N In N In N In N In N In N In N In N In N In N In N In N In N In N In N Si Si Ir Ir Si Si Ir Ir Si Si Si Ir Ir Si Si Si Ir Ir Si Si Ir Ir Si Si Si Ir Ir Si", "substrate_atoms": 32, "positions_from_the_learned_potential_A": [[1.77, 5.55, 7.12], [1.77, 3.54, 6.83], [3.54, 2.88, 7.76], [3.54, 0.72, 7.84], [3.54, 5.71, 9.94], [3.54, 3.56, 9.87], [1.77, 2.89, 10.89], [1.77, 0.71, 10.9], [1.77, 0.01, 12.95], [1.77, 3.57, 12.95], [0.0, 2.87, 13.97], [0.0, 0.7, 13.97], [3.54, 0.01, 16.01], [3.54, 3.57, 16.01], [1.77, 2.87, 17.04], [1.77, 0.7, 17.04], [1.77, 0.01, 19.08], [1.77, 3.57, 19.08], [0.0, 2.87, 20.1], [0.0, 0.7, 20.1], [3.54, 0.01, 22.15], [3.54, 3.57, 22.15], [1.77, 2.87, 23.17], [1.77, 0.7, 23.17], [1.77, 5.72, 25.18], [1.77, 3.55, 25.24], [0.0, 2.85, 26.25], [0.0, 0.7, 26.19], [0.0, 5.69, 28.18], [0.01, 3.54, 28.34], [1.78, 2.91, 29.48], [1.77, 0.73, 29.17], [1.78, 2.83, 49.17], [0.01, 5.58, 48.23], [1.78, 1.15, 47.51], [0.01, 3.35, 47.54], [1.78, 4.63, 46.55], [0.01, 1.7, 45.76], [1.78, 0.41, 44.67], [0.0, 3.93, 44.67], [1.78, 2.63, 44.08], [0.01, 5.71, 43.05], [0.01, 3.15, 42.3], [1.78, 1.52, 41.93], [0.0, 5.03, 40.74], [1.77, 3.4, 40.37], [1.78, 0.84, 39.62], [0.01, 3.91, 38.61], [1.78, 2.61, 38.0], [0.01, 0.4, 37.96], [1.78, 4.84, 36.92], [0.0, 1.96, 36.16], [1.77, 3.25, 35.15], [0.0, 5.46, 35.12], [1.77, 1.03, 34.46], [0.0, 3.68, 33.49], [0.0, 0.5, 32.67], [1.77, 2.06, 32.36], [0.0, 4.36, 31.28], [1.77, 0.15, 30.8]], "relaxed_positions_A": [[1.77, 5.55, 7.12], [1.77, 3.54, 6.83], [3.54, 2.88, 7.76], [3.54, 0.72, 7.84], [3.54, 5.71, 9.94], [3.54, 3.56, 9.87], [1.77, 2.89, 10.89], [1.77, 0.71, 10.9], [1.77, 0.01, 12.95], [1.77, 3.57, 12.95], [0.0, 2.87, 13.97], [0.0, 0.7, 13.97], [3.54, 0.01, 16.01], [3.54, 3.57, 16.01], [1.77, 2.87, 17.04], [1.77, 0.7, 17.04], [1.77, 0.01, 19.08], [1.77, 3.57, 19.08], [0.0, 2.87, 20.1], [0.0, 0.7, 20.1], [3.54, 0.01, 22.15], [3.54, 3.57, 22.15], [1.77, 2.87, 23.17], [1.77, 0.7, 23.17], [1.77, 5.71, 25.18], [1.77, 3.54, 25.24], [0.0, 2.84, 26.27], [0.0, 0.69, 26.19], [0.0, 5.68, 28.18], [0.0, 3.53, 28.35], [1.77, 2.89, 29.5], [1.77, 0.71, 29.15], [1.77, 2.87, 49.18], [0.01, 5.61, 48.24], [1.78, 1.18, 47.52], [0.01, 3.38, 47.55], [1.78, 4.66, 46.56], [0.01, 1.73, 45.77], [1.77, 0.45, 44.68], [0.0, 3.96, 44.67], [1.77, 2.67, 44.09], [0.01, 5.75, 43.06], [0.0, 3.19, 42.31], [1.78, 1.55, 41.94], [0.0, 5.06, 40.75], [1.77, 3.43, 40.38], [1.77, 0.88, 39.63], [0.0, 3.94, 38.62], [1.77, 2.64, 38.01], [0.0, 0.44, 37.97], [1.77, 4.88, 36.93], [0.0, 1.99, 36.15], [1.77, 3.27, 35.16], [0.0, 5.5, 35.08], [1.77, 1.07, 34.44], [0.0, 3.67, 33.47], [0.0, 0.53, 32.67], [1.77, 2.08, 32.33], [0.0, 4.39, 31.27], [1.77, 0.17, 30.81]], "largest_force_eV_per_A": 0.023}, "notes_on_the_results": {"warnings": ["r²SCAN all but closes InN's gap, so its edges are less sure.", "The Fermi level has reached r²SCAN's own conduction band, whose carriers hold it back, so the barriers are less sure. The edges are read just behind the relaxed atoms.", "A negative barrier's size isn't reliable, since the edges were corrected after the charge had settled, and the k-mesh misses the band's extremum. It means that there is little or no barrier, and that the other is about the gap."]}, "run_times": ["structure search with the learned potential PET-MAD and D3 (60 atoms): 170 s on 16 vCPUs (AMD EPYC).", "r²SCAN+rVV10 potentials and edges of a bulk crystal in our DFT code (4 atoms): 4 s on 16 vCPUs (AMD EPYC).", "HSE06 band edges of a bulk crystal in our DFT code (4 atoms): 6 s on 16 vCPUs (AMD EPYC).", "r²SCAN+rVV10 relaxation of a slab in our DFT code, 7 runs (28 to 60 atoms): 32 to 269 s each on 16 vCPUs (AMD EPYC, Intel Xeon).", "r²SCAN+rVV10 single point of a slab in our DFT code, 7 runs (28 to 60 atoms): 28 to 174 s each on 16 vCPUs (AMD EPYC, Intel Xeon)."]}